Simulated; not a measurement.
{"formula": "YNiRhGe2", "space_group": "P4/nmm", "property": "Bader charges", "method": {"name": "r²SCAN, with Bader's analysis of the density", "program": "our DFT code", "known_error": "In our tests on over 100 crystals, our DFT code's and VASP's mean charges of an element differed by 0.01 e in the median, and by about 0.3 e at most, in perchlorates, where our DFT code's match a calculation with all the electrons."}, "notes": ["Sites are numbered by element in the order of the structure's list, and are given only where an element's atoms differ by 0.05 e or more.", "A Bader charge is not an oxidation state: in a salt it's usually smaller, and in an alloy it also counts how the atoms share the space.", "Our own script averages the atoms' charges, and gives any maximum of the density on a bond between two like atoms of a non-metal or metalloid to those atoms.", "Electrons between the atoms, as in an electride, count as an atom's unless the density has a maximum there."], "structure": {"origin_choice": 2, "cell": {"a": 4.104, "c": 9.764}, "sites": [["Y", "2c", 0.25, 0.25, 0.2594], ["Rh", "2a", 0.75, 0.25, 0], ["Ni", "2c", 0.25, 0.25, 0.622], ["Ge", "2b", 0.75, 0.25, 0.5], ["Ge", "2c", 0.25, 0.25, 0.8605]], "relaxed_in": "r²SCAN", "starting_structure": "a guess, made by putting other elements into a known structure and scaling its cell"}, "values": {"mean_charges_e": {"Y": 1.77, "Ni": -0.64, "Rh": -0.7, "Ge": -0.21}, "charges_of_unlike_sites_e": {"Ge1": -0.28, "Ge2": -0.15}, "mean_basin_volumes_Å3": {"Y": 15.0, "Rh": 18.7, "Ni": 14.9, "Ge": 16.8}}, "ground_state": {"method": "r²SCAN", "program": "our DFT code", "energy_above_hull_meV_per_atom": 0, "magnetic_order": "none"}, "run_times": {"this_property": ["Our DFT code, r²SCAN single point with Bader charges (10 atoms, 576 k-points): 58 s on 4 vCPUs (Intel Xeon)."]}}